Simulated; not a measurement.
{"material": "P6₃/mmc Ti₂AlC(0001) on Fd-3m MgRh₂O₄(111)", "family": "metals on semiconductors and insulators", "design": {"substrate": "MgRh2O4", "film": "Ti2AlC", "fit": 1}, "method": "One abrupt interface between two stoichiometric slabs in vacuum, at 0 K, with the film strained to the substrate. Indices are on the axes of each space group's standard setting. Each crystal was relaxed beforehand in r²SCAN+rVV10 in VASP. The learned potential PET-MAD ranked its faces and endings, and with D3 chose the arrangement, and but for magnetic metals and some other magnets set the film's thinning and inner displacements and each slab's far face, which DFT holds as they are. r²SCAN+rVV10 in our DFT code (PAW, 480 eV, dipole correction) relaxed up to 6 Å on each side of the interface, and the same atoms of each slab alone, for up to three pairs of endings. The values are those of the pair with the highest work of separation less the cost of its two cuts, which is the potential's less what the bare slabs gain in DFT. Band edges are those of the unstrained bulk crystals in HSE06, plus any spin–orbit shift from r²SCAN in VASP, lined up by the atoms' potentials in each slab's middle, and followed to the interface along any field there.", "check_against_measurements": {"summary": "The barriers were compared with published measurements on 249 pairs, whatever face was measured and with a pair's two barriers related by its measured gap, and were 0.45 eV off for electrons and 0.53 for holes (root mean square), with the largest misses on wide gaps. Their differences between two substrates under one metal beat predicting none, though for electrons only narrowly without the gaps of over 5 eV, but those between two metals on one substrate didn't: they were 0.44 eV off against 0.38, though 70% of those measured at 0.2 eV or more had the right sign. The works were compared with those of 62 pairs, mostly from liquid drops on ceramics or glass and then raised by 28% (the median by which the solid metals' calculated surface energies exceed their liquids' measured surface tensions), and were 0.76 J/m² too high on average, most of all on nitrides, SiC and diamond, and their differences were worse than predicting none (1.04 against 0.54 J/m²). The dipole is unchecked. Where two metals' barriers were calculated to differ by 0.65 eV or more, the measured difference was typically a third of that, so a ranking of metals is the calculation's, and may not hold in real contacts. The 25 electron barriers that were calculated at 0.6 eV or less, with 1.5 eV or more for holes, were 0.5 eV too low on average. About a fifth of the library was added after this comparison: most of its magnets, ordered alloys and semimetals, every crystal of over 24 atoms, and those with Pr, Nd or a noble gas. Eleven electron barriers with those metals, seven of them Cr's, were then 0.77 eV off, or 0.43 without Cr on BN, which was 2.2 eV too low. Three more were stopped unfinished.", "properties": {"electron barrier": {"bar": "missed, with an error in a change of substrate of 0.63 eV, against a bar of 0.40 and 1.31 for predicting no change", "least_change_taken_as_resolved": "0.65 eV"}, "hole barrier": {"bar": "missed, with an error in a change of substrate of 0.80 eV, against a bar of 0.40 and 1.71 for predicting no change", "least_change_taken_as_resolved": "0.8 eV"}}, "failed": {"a barrier's change between two metals on one substrate": "an error of 0.44 eV, against a bar of 0.40 and 0.38 for predicting no change", "work of separation": "an error in a change of 1.04 J/m², against a bar of 0.45 and 0.54 for predicting no change"}}, "known_limit": "Against measurements of liquid metals on crystals with a gap, this method's works of separation did worse than predicting no change. They are those of ideal, clean faces, and can be many times the measured ones, above all on diamond, SiC and nitrides. Our DFT code often warns that a k-mesh, which is shifted off Γ, lacks the crystal's symmetry. For 107 bulk crystals with that warning, the HSE06 gaps were within 0.1 eV of VASP's. Its effect on the slabs is untested.", "warnings": ["Nothing tests how far the two crystals would react in time, or whether this interface could be grown. Other faces, endings or oxygen contents can give very different values."], "caution": "Some of these results are doubtful; see the notes after them.", "substrate": {"formula": "MgRh2O4", "space_group": "Fd-3m", "lattice_lengths_A": [8.526, 8.526, 8.526], "face": "(111)", "cells_in_the_ending": 2, "outer_planes_before_relaxing": "Rh, Mg₂ at 0.6 Å, O₈ at 1.3 Å, Rh₆ at 2.5 Å", "on_the_relaxed_bare_face": "each element's outermost atom lies at a depth of 0.0 Å for Rh, 1.1 Å for Mg and 1.3 Å for O", "hse06_gap_eV": 3.12, "r2scan_rvv10_gap_without_spin_orbit_coupling_eV": 1.57, "spin_orbit_coupling_included": true, "bare_ionisation_energy_eV": 4.89, "bare_electron_affinity_eV": 1.77}, "film": {"formula": "Ti2AlC", "space_group": "P6_3/mmc", "lattice_lengths_A": [3.052, 3.052, 13.682], "face": "(0001)", "cells_in_the_ending": 1, "outer_planes_before_relaxing": "Ti, C at 1.1 Å, Ti at 2.3 Å", "on_the_relaxed_bare_face": "each element's outermost atom lies at a depth of 0.0 Å for Ti, 1.1 Å for C and 4.6 Å for Al", "note": "The lattice lengths are the unstrained crystal's, and the bare levels the strained film's.", "bare_work_function_eV": 4.8}, "fit": "8 cells of Ti₂AlC(0001) on 2 of MgRh₂O₄(111), with [11-20] along [1-10], in 63.0 Å² and 204 atoms; the film is strained by −1.2% and −1.2% in the plane and +0.7% along its normal", "values": {"electron_barrier_eV": 0.38, "hole_barrier_eV": 2.73, "work_of_separation_J_per_m2": 3.84, "shortest_distance_across_A": 1.95, "interface_dipole_eV": 2.65}, "standard_errors": {"electron_barrier_eV": 0.14, "hole_barrier_eV": 0.14, "interface_dipole_eV": 0.14}, "definitions": {"electron_barrier_eV": "The substrate's conduction edge less the Fermi level.", "hole_barrier_eV": "The Fermi level less the substrate's valence edge.", "work_of_separation_J_per_m2": "The energy to part the interface into two relaxed slabs, with the film still strained.", "shortest_distance_across_A": "The shortest distance between an atom of the substrate and one of the film.", "interface_dipole_eV": "How far joining raises the film's levels against the substrate's, from where a common vacuum level puts them.", "standard_errors": "Rough allowances for tied endings, a field in a slab, charge in r²SCAN's bands or a semimetal's gap on the k-mesh. They aren't statistical, and leave out the method's own error."}, "search": ["the learned potential PET-MAD, with D3's dispersion, relaxed 32 placings of 2 pairs of endings, and has a work of separation of 4.32 J/m² for this one", "MgRh₂O₄(111) is made neutral by a partly filled outer plane, and ends, before relaxing and in 2 cells of its face, in Rh, Mg₂ at 0.6 Å, O₈ at 1.3 Å, Rh₆ at 2.5 Å", "Ti₂AlC ends, before relaxing and in one cell of its face, in Ti, C at 1.1 Å, Ti at 2.3 Å"], "other_endings": ["in the same DFT with Ti₂AlC ending in Al, Ti at 2.3 Å, which ranks 0.18 J/m² behind: electron barrier 0.32 eV, hole barrier 2.80 eV, dipole +2.13 eV and work of separation 3.65 J/m², with a bare work function of 4.23 eV for Ti₂AlC and Al–O nearest across (its joined cell's furthest atom, of Rh, moved 2.44 Å; less sure, for a field in a slab, states deep in a bare slab's gap, a rearranged joined cell and the start of a reaction or of mixing)"], "bonding": "shortest distance across 1.95 Å (Ti–O, the film's atom first); contacts within 1.17 times their covalent radii and 0.7 Å of both atoms' shortest: Ti–O 11.1 per nm² at 1.95–2.12 Å, Ti–Rh 4.8 per nm² at 2.12–2.44 Å, C–Rh 1.6 per nm² at 2.34 Å", "structure": {"cell_A": [[-3.015, 5.221, 0.0], [-9.044, -5.221, 0.0], [0.0, 0.0, 50.4]], "symbols": "Rh Mg Mg O O O O O O O O Rh Rh Rh Rh Rh Rh O O O O O O O O Mg Mg Rh Rh Mg Mg O O O O O O O O Rh Rh Rh Rh Rh Rh O O O O O O O O Mg Mg Rh Rh Mg Mg O O O O O O O O Rh Rh Rh Rh Rh Rh O O O O O O O O Mg Mg Rh Rh Mg Mg O O O O O O O O Rh Rh Rh Rh Rh Rh O O O O O O O O Mg Mg Rh Rh Mg Mg O O O O O O O O Rh Rh Rh Rh Rh Rh O O O O O O O O Mg Mg Rh Al Ti C Ti Al Ti C Ti Al Ti C Ti Al Ti C Ti Al Ti C Ti Al Ti C Ti Al Ti C Ti Al Ti C Ti Al Ti C Ti Al Ti C Ti Al Ti C Ti Al Ti C Ti Al Ti C Ti Al Ti C Ti Al Ti C Ti Al Ti C Ti", "substrate_atoms": 140, "positions_from_the_learned_potential_A": [[-9.07, 1.72, 6.73], [-3.06, 5.19, 7.79], [-6.01, 0.01, 7.78], [-1.6, 0.93, 8.19], [-10.42, 0.94, 8.01], [-3.01, 3.37, 8.2], [-7.68, 0.94, 7.99], [-4.45, 0.91, 8.2], [-6.04, -1.9, 7.99], [-6.03, 3.48, 8.22], [-9.05, -1.74, 8.2], [-7.54, -2.61, 9.21], [-7.54, 2.61, 9.21], [-9.05, -0.01, 9.21], [-4.51, 2.61, 9.23], [-1.52, 2.6, 9.23], [-3.01, 0.01, 9.23], [-9.05, 1.74, 10.34], [-3.01, 1.74, 10.36], [-10.41, -0.91, 10.41], [-4.63, 4.29, 10.43], [-9.01, -3.34, 10.41], [-4.43, -0.97, 10.41], [-7.66, -0.94, 10.39], [-6.07, 1.87, 10.41], [-3.02, 5.22, 11.08], [-6.02, 0.0, 11.09], [-6.03, 3.48, 11.69], [-9.04, -1.74, 11.69], [-9.04, 1.74, 12.31], [-3.01, 1.74, 12.31], [-7.65, -2.54, 12.97], [-4.41, -2.54, 12.97], [-9.04, -0.13, 12.97], [-4.64, 2.68, 12.97], [-10.44, -2.54, 12.97], [-3.01, -0.13, 12.97], [-12.06, 0.0, 13.07], [-6.03, -0.0, 13.07], [-4.52, -0.87, 14.16], [-4.52, 4.35, 14.16], [-6.03, 1.74, 14.16], [-10.55, -0.87, 14.16], [-7.54, -0.87, 14.16], [-9.04, -3.48, 14.16], [-6.03, 3.48, 15.25], [-9.04, -1.74, 15.25], [-7.42, 0.8, 15.34], [-10.67, 0.8, 15.34], [-6.03, -1.61, 15.34], [-1.39, 0.8, 15.34], [-4.64, 0.8, 15.34], [-3.01, 3.61, 15.34], [-9.04, 1.74, 16.0], [-3.01, 1.74, 16.0], [-12.06, 0.0, 16.62], [-6.03, 0.0, 16.62], [-6.03, 3.48, 17.23], [-9.04, -1.74, 17.23], [-4.64, -0.8, 17.9], [-1.39, -0.8, 17.9], [-6.03, 1.61, 17.9], [-10.67, -0.8, 17.9], [-7.42, -0.8, 17.9], [-9.04, -3.61, 17.9], [-9.04, 1.74, 17.99], [-3.01, 1.74, 17.99], [-1.51, 0.87, 19.08], [-10.55, 0.87, 19.08], [-3.01, 3.48, 19.08], [-7.54, 0.87, 19.08], [-4.52, 0.87, 19.08], [-6.03, -1.74, 19.08], [-12.06, 0.0, 20.17], [-6.03, 0.0, 20.17], [-4.41, 2.54, 20.26], [-7.65, 2.54, 20.26], [-3.01, 0.13, 20.26], [-7.42, -2.68, 20.26], [-1.62, 2.54, 20.26], [-9.04, 0.13, 20.26], [-6.03, 3.48, 20.93], [-9.04, -1.74, 20.93], [-9.04, 1.74, 21.54], [-3.01, 1.74, 21.54], [-12.06, 0.0, 22.16], [-6.03, 0.0, 22.16], [-1.62, 0.94, 22.82], [-10.44, 0.94, 22.82], [-3.01, 3.35, 22.82], [-7.65, 0.94, 22.82], [-4.41, 0.94, 22.82], [-6.03, -1.87, 22.82], [-6.03, 3.48, 22.91], [-9.04, -1.74, 22.91], [-7.54, -2.61, 24.0], [-7.54, 2.61, 24.0], [-9.04, 0.0, 24.0], [-4.52, 2.61, 24.0], [-1.51, 2.61, 24.0], [-3.01, -0.0, 24.0], [-9.04, 1.74, 25.09], [-3.01, 1.74, 25.09], [-10.44, -0.94, 25.19], [-1.62, -0.94, 25.19], [-9.04, -3.35, 25.19], [-4.41, -0.94, 25.19], [-7.65, -0.94, 25.19], [-6.03, 1.87, 25.19], [-3.01, 5.2, 25.89], [-6.03, -0.01, 25.81], [-5.98, 3.45, 26.47], [-9.09, -1.78, 26.48], [-6.05, -3.45, 27.0], [-3.0, 1.71, 26.92], [-7.77, -2.67, 27.72], [-7.33, 2.57, 27.7], [-9.14, 0.01, 28.0], [-4.57, 2.59, 27.81], [-10.47, -2.67, 27.87], [-2.91, -0.03, 27.93], [-3.02, 5.08, 27.98], [-6.01, -0.11, 27.81], [-4.49, -1.01, 28.85], [-4.49, 4.22, 29.08], [-5.99, 1.61, 28.94], [-10.59, -1.0, 29.09], [-7.55, -1.02, 28.85], [-9.06, -3.62, 29.05], [-6.05, 3.33, 30.1], [-9.02, -1.86, 30.13], [-7.35, 0.64, 30.14], [-10.79, 0.62, 30.3], [-6.02, -2.08, 29.52], [-1.39, 0.66, 30.27], [-4.54, 0.73, 30.11], [-3.02, 3.32, 30.21], [-9.08, 1.28, 29.76], [-2.92, 1.52, 29.49], [-5.97, -0.76, 31.12], [-9.07, -3.83, 43.67], [-9.06, -2.08, 41.42], [-7.55, -2.95, 40.25], [-9.06, -3.82, 39.09], [-9.06, -2.08, 36.84], [-9.13, -3.83, 34.58], [-7.65, -2.99, 33.51], [-8.99, -2.04, 32.2], [-4.55, 4.01, 43.67], [-1.53, 0.53, 41.42], [-3.03, 4.88, 40.25], [-4.54, 4.01, 39.09], [-1.52, 0.53, 36.84], [-4.55, 4.03, 34.53], [-3.05, 4.9, 33.36], [-1.51, 0.57, 32.22], [-10.57, -1.22, 43.67], [-10.57, 0.53, 41.42], [-9.06, -0.34, 40.25], [-10.57, -1.21, 39.09], [-10.57, 0.53, 36.84], [-10.58, -1.21, 34.54], [-9.05, -0.35, 33.39], [-10.57, 0.55, 32.26], [-3.04, 1.4, 43.67], [-3.03, 3.14, 41.42], [-1.52, 2.27, 40.25], [-3.03, 1.4, 39.09], [-3.03, 3.14, 36.84], [-3.02, 1.44, 34.53], [-1.51, 2.31, 33.3], [-3.03, 3.2, 32.19], [-4.55, -1.22, 43.67], [-4.54, 0.53, 41.42], [-3.03, -0.34, 40.25], [-4.54, -1.21, 39.09], [-4.54, 0.53, 36.84], [-4.51, -1.18, 34.59], [-3.03, -0.32, 33.34], [-4.45, 0.65, 32.22], [-9.07, 1.4, 43.67], [-6.05, -2.08, 41.42], [-7.55, 2.27, 40.25], [-9.06, 1.4, 39.09], [-6.05, -2.08, 36.84], [-9.07, 1.34, 34.66], [-7.47, 2.25, 33.53], [-6.06, -2.32, 32.57], [-6.05, 1.4, 43.67], [-6.05, 3.14, 41.42], [-4.54, 2.27, 40.25], [-6.05, 1.4, 39.09], [-6.05, 3.14, 36.84], [-5.97, 1.39, 34.56], [-4.55, 2.35, 33.32], [-6.14, 3.19, 32.17], [-7.56, -1.22, 43.67], [-7.55, 0.53, 41.42], [-6.05, -0.34, 40.25], [-7.55, -1.21, 39.09], [-7.55, 0.53, 36.84], [-7.56, -1.21, 34.6], [-6.02, -0.34, 33.36], [-7.58, 0.59, 32.3]], "relaxed_positions_A": [[-9.07, 1.72, 6.73], [-3.06, 5.19, 7.79], [-6.01, 0.01, 7.78], [-1.6, 0.93, 8.19], [-10.42, 0.94, 8.01], [-3.01, 3.37, 8.2], [-7.68, 0.94, 7.99], [-4.45, 0.91, 8.2], [-6.04, -1.9, 7.99], [-6.03, 3.48, 8.22], [-9.05, -1.74, 8.2], [-7.54, -2.61, 9.21], [-7.54, 2.61, 9.21], [-9.05, -0.01, 9.21], [-4.51, 2.61, 9.23], [-1.52, 2.6, 9.23], [-3.01, 0.01, 9.23], [-9.05, 1.74, 10.34], [-3.01, 1.74, 10.36], [-10.41, -0.91, 10.41], [-4.63, 4.29, 10.43], [-9.01, -3.34, 10.41], [-4.43, -0.97, 10.41], [-7.66, -0.94, 10.39], [-6.07, 1.87, 10.41], [-3.02, 5.22, 11.08], [-6.02, 0.0, 11.09], [-6.03, 3.48, 11.69], [-9.04, -1.74, 11.69], [-9.04, 1.74, 12.31], [-3.01, 1.74, 12.31], [-7.65, -2.54, 12.97], [-4.41, -2.54, 12.97], [-9.04, -0.13, 12.97], [-4.64, 2.68, 12.97], [-10.44, -2.54, 12.97], [-3.01, -0.13, 12.97], [-12.06, 0.0, 13.07], [-6.03, 0.0, 13.07], [-4.52, -0.87, 14.16], [-4.52, 4.35, 14.16], [-6.03, 1.74, 14.16], [-10.55, -0.87, 14.16], [-7.54, -0.87, 14.16], [-9.04, -3.48, 14.16], [-6.03, 3.48, 15.25], [-9.04, -1.74, 15.25], [-7.42, 0.8, 15.34], [-10.67, 0.8, 15.34], [-6.03, -1.61, 15.34], [-1.39, 0.8, 15.34], [-4.64, 0.8, 15.34], [-3.01, 3.61, 15.34], [-9.04, 1.74, 16.0], [-3.01, 1.74, 16.0], [-12.06, 0.0, 16.62], [-6.03, 0.0, 16.62], [-6.03, 3.48, 17.23], [-9.04, -1.74, 17.23], [-4.64, -0.8, 17.9], [-1.39, -0.8, 17.9], [-6.03, 1.61, 17.9], [-10.67, -0.8, 17.9], [-7.42, -0.8, 17.9], [-9.04, -3.61, 17.9], [-9.04, 1.74, 17.99], [-3.01, 1.74, 17.99], [-1.51, 0.87, 19.08], [-10.55, 0.87, 19.08], [-3.01, 3.48, 19.08], [-7.54, 0.87, 19.08], [-4.52, 0.87, 19.08], [-6.03, -1.74, 19.08], [-12.06, 0.0, 20.17], [-6.03, 0.0, 20.17], [-4.41, 2.54, 20.26], [-7.65, 2.54, 20.26], [-3.01, 0.13, 20.26], [-7.42, -2.68, 20.26], [-1.62, 2.54, 20.26], [-9.04, 0.13, 20.26], [-6.03, 3.48, 20.93], [-9.04, -1.74, 20.93], [-9.04, 1.74, 21.54], [-3.01, 1.74, 21.54], [-12.06, 0.0, 22.16], [-6.03, 0.0, 22.16], [-1.62, 0.94, 22.82], [-10.44, 0.94, 22.82], [-3.01, 3.35, 22.82], [-7.65, 0.94, 22.82], [-4.41, 0.94, 22.82], [-6.03, -1.87, 22.82], [-6.03, 3.48, 22.91], [-9.04, -1.74, 22.91], [-7.54, -2.61, 24.0], [-7.54, 2.61, 24.0], [-9.04, 0.0, 24.0], [-4.52, 2.61, 24.0], [-1.51, 2.61, 24.0], [-3.01, 0.0, 24.0], [-9.04, 1.74, 25.09], [-3.01, 1.74, 25.09], [-10.44, -0.94, 25.19], [-1.62, -0.94, 25.19], [-9.04, -3.35, 25.19], [-4.41, -0.94, 25.19], [-7.65, -0.94, 25.19], [-6.03, 1.87, 25.19], [-3.01, 5.2, 25.93], [-6.04, -0.01, 25.83], [-5.97, 3.44, 26.48], [-9.11, -1.77, 26.51], [-6.06, -3.45, 27.04], [-3.0, 1.69, 26.94], [-7.81, -2.7, 27.72], [-7.3, 2.52, 27.68], [-9.18, 0.03, 28.04], [-4.58, 2.55, 27.8], [-10.49, -2.68, 27.86], [-2.9, -0.03, 27.95], [-3.04, 5.05, 27.98], [-6.0, -0.14, 27.8], [-4.48, -1.05, 28.86], [-4.49, 4.17, 29.11], [-5.99, 1.56, 28.98], [-10.62, -1.03, 29.13], [-7.57, -1.03, 28.86], [-9.08, -3.65, 29.08], [-6.03, 3.27, 30.13], [-9.06, -1.9, 30.19], [-7.35, 0.65, 30.19], [-10.82, 0.59, 30.36], [-6.03, -2.13, 29.42], [-1.41, 0.63, 30.29], [-4.56, 0.67, 30.17], [-3.03, 3.25, 30.25], [-9.1, 1.25, 29.84], [-2.95, 1.46, 29.5], [-6.02, -1.03, 31.1], [-9.03, -4.0, 43.73], [-9.03, -2.25, 41.48], [-7.52, -3.12, 40.31], [-9.02, -3.99, 39.15], [-9.02, -2.25, 36.89], [-9.1, -4.01, 34.62], [-7.61, -3.17, 33.58], [-8.93, -2.21, 32.22], [-4.51, 3.84, 43.73], [-1.49, 0.36, 41.48], [-3.0, 4.71, 40.31], [-4.5, 3.84, 39.15], [-1.49, 0.36, 36.89], [-4.53, 3.85, 34.56], [-3.02, 4.72, 33.39], [-1.5, 0.42, 32.22], [-10.54, -1.39, 43.73], [-10.53, 0.36, 41.48], [-9.02, -0.51, 40.31], [-10.53, -1.38, 39.15], [-10.53, 0.36, 36.89], [-10.54, -1.39, 34.58], [-9.02, -0.52, 33.43], [-10.53, 0.4, 32.3], [-3.0, 1.23, 43.73], [-3.0, 2.97, 41.48], [-1.49, 2.1, 40.31], [-3.0, 1.23, 39.15], [-2.99, 2.97, 36.89], [-3.0, 1.26, 34.57], [-1.48, 2.14, 33.35], [-3.0, 3.01, 32.22], [-4.51, -1.39, 43.73], [-4.5, 0.36, 41.48], [-3.0, -0.51, 40.31], [-4.5, -1.38, 39.15], [-4.5, 0.36, 36.89], [-4.46, -1.34, 34.63], [-3.01, -0.49, 33.36], [-4.46, 0.46, 32.21], [-9.03, 1.23, 43.73], [-6.01, -2.25, 41.48], [-7.52, 2.1, 40.31], [-9.02, 1.23, 39.15], [-6.01, -2.25, 36.89], [-9.02, 1.16, 34.72], [-7.43, 2.08, 33.6], [-6.01, -2.5, 32.63], [-6.02, 1.23, 43.73], [-6.01, 2.97, 41.48], [-4.5, 2.1, 40.31], [-6.01, 1.23, 39.15], [-6.01, 2.97, 36.89], [-5.94, 1.22, 34.61], [-4.52, 2.17, 33.35], [-6.12, 3.0, 32.18], [-7.52, -1.39, 43.73], [-7.52, 0.36, 41.48], [-6.01, -0.51, 40.31], [-7.52, -1.38, 39.15], [-7.52, 0.36, 36.89], [-7.54, -1.36, 34.65], [-5.99, -0.51, 33.38], [-7.55, 0.45, 32.29]], "largest_force_eV_per_A": 0.057}, "notes_on_the_results": {"warnings": ["The slab of MgRh₂O₄ carries a field, by which its levels are put 0.97 eV lower at the interface than in its middle. The values are less sure for that.", "Alone, the slab of MgRh₂O₄ has states deep in its gap, as a face that isn't fully reconstructed does. Its bare levels, the dipole and the work may therefore be far from a real surface's, and so may the line-up where the crystals hardly bond.", "The joined cell has rearranged, moving an atom of Mg in MgRh₂O₄ by 1.3 Å, and another search could end elsewhere."]}, "run_times": ["structure search with the learned potential PET-MAD and D3 (204 atoms): 519 s on 16 vCPUs (AMD EPYC).", "r²SCAN+rVV10 potentials and edges of a bulk crystal in our DFT code (14 atoms): 6 s on 16 vCPUs (AMD EPYC).", "HSE06 band edges of a bulk crystal in our DFT code (14 atoms): 12 s on 16 vCPUs (AMD EPYC).", "r²SCAN+rVV10 relaxation of a slab in our DFT code, 5 runs (64 to 204 atoms): 101 to 2,621 s each on 16 vCPUs (AMD EPYC, Intel Xeon).", "r²SCAN+rVV10 single point of a slab in our DFT code, 2 runs (204 atoms): 475 to 695 s each on 60 vCPUs (AMD EPYC, Intel Xeon).", "r²SCAN+rVV10 single point of a slab in our DFT code, 3 runs (64 to 140 atoms): 103 to 387 s each on 16 vCPUs (AMD EPYC, Intel Xeon)."]}